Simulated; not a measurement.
{"formula": "V12WSi3", "space_group": "Pmmm", "property": "plasma frequency and Fermi velocity", "method": {"name": "r²SCAN", "program": "The DFT code and BoltzTraP2 26.3.1", "known_error": "In our tests on 28 metals, its plasma frequencies missed the measured ones by 13% in the median and were mostly too high, most of all in the magnets Fe and FeSn, at 1.7 and 2.6 times the measured."}, "notes": ["BoltzTraP2 interpolated the bands from 2940 irreducible k-points. The sums over the Fermi surface are at 300 K, without spin–orbit coupling. The plasma frequency is Drude's, unscreened. All electrons are taken to have one mean free path λ, which isn't calculated. Correlations that make electrons heavier are left out."], "values": {"plasma_frequency_eV": 2.02, "rms_fermi_velocity_1e5_m_per_s": 1.48, "resistivity_times_mean_free_path_1e-16_ohm_m2": 19.3, "lowest_plasma_frequency_eV": 1.98, "highest_plasma_frequency_eV": 2.05, "resistivity_times_mean_free_path_along_best_axis_1e-16_ohm_m2": 18.5, "resistivity_times_mean_free_path_along_worst_axis_1e-16_ohm_m2": 20.3}, "structure": {"cell": {"a": 4.693, "b": 4.745, "c": 9.418}, "sites": [["V", "2i", 0.2494, 0, 0], ["V", "2j", 0.2569, 0, 0.5], ["V", "2r", 0, 0.5, 0.1278], ["V", "2r", 0, 0.5, 0.3744], ["V", "4v", 0.5, 0.2512, 0.2546], ["W", "1f", 0.5, 0.5, 0], ["Si", "1h", 0.5, 0.5, 0.5], ["Si", "2q", 0, 0, 0.2523]], "relaxed_in": "r²SCAN", "starting_structure": "a guess, made by putting other elements into a structure that a learned potential had relaxed, and scaling its cell"}, "ground_state": {"method": "r²SCAN", "program": "dft", "energy_above_hull_meV_per_atom": 22, "magnetic_order": "none"}, "notes_on_the_results": {"notes": ["The plasma frequency is 2.05 eV along c, 2.03 along a and 1.98 along b, with a root mean square of 2.02. On their own k-mesh, these sums have 0.93 states per eV and atom at the Fermi level.", "The resistivity times λ is 18.5 × 10⁻¹⁶ Ω m² along c, 19.4 along a and 20.3 along b, with a harmonic mean of 19.3."]}, "run_times": {"this_property": ["r²SCAN single point with band energies, 12 runs (16 atoms, 216 k-points): from 13 s (bands at 80 k-points) to 63 s (bands at 980 k-points) on 16 vCPUs, summing to 6.6 min.", "BoltzTraP2, band interpolation and Boltzmann transport, 5 runs (16 atoms): from 4 s (16 bands, 183 irreducible k-points) to 87 s (16 bands, 2,940 irreducible k-points) on 4 vCPUs (AMD EPYC), summing to 1.9 min.", "Together these used 1.9 vCPU-hours."]}}